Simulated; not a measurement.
{"subject": "Segregation of F to the Σ9 (221)[1-10] symmetric tilt boundary of Cu (fcc)", "series": ["Guests at the Σ9 (221)[1-10] symmetric tilt boundary of Cu (fcc), in which the guest changes", "F at the grain boundaries of Cu (fcc), in which the boundary changes", "F at the Σ9 (221)[1-10] symmetric tilt boundary of fcc metals, in which the host changes"], "method": "Plane-wave PAW r²SCAN, at a cutoff of 570 eV, with no spin–orbit coupling, zero-point energy or entropy. The periodic cell has 160 sites and one guest for every 0.77 nm² of the boundary, 9.1 Å from its images. Its size is fixed, and its second boundary, whose atoms are held, is 12.2 Å away. The learned potential PET-MAD proposed forms at the boundary from 56 starts. r²SCAN relaxed 9 of those forms, mostly the likeliest to be lowest. The perfect crystal, in a cell of 108 sites, was searched likewise. The starts had the guest both on sites and in holes, and an atom that it replaces goes to the perfect crystal. A guest beside a vacancy wasn't tried, and a large one may lie lower there. Relaxations ran to 0.015 eV/Å, looser than the program's default, on 5 k-points with a Gaussian smearing of 0.25 eV. Each energy is a single point on 31 k-points, at a smearing of 0.15 eV, with a search for lower electronic states, extrapolated to no smearing. In those the program solves a few k-points and interpolates to the rest, which isn't its default, and the search's trials take a coarser mesh. The other cells' meshes are about as dense. The other methods are such single points on r²SCAN's lowest structures, scaled to their own volume of Cu: PBEsol (510 eV, lengths × 0.9964) and RPBE (510 eV, lengths × 1.0269). Neighbours are an element's atoms up to 1.25 times as far as its nearest. A segregation energy is a form's energy less that of the guest's lowest form in the perfect crystal, so a negative one means that the boundary binds it. Whether the guest would dissolve or precipitate isn't tested.", "known_errors": "In our tests on 14 cases in metals, twice the area moved the lowest segregation energy by 0.04 eV on average (6% of the mean size, and at most 0.20 eV), and the change in the work of separation by 0.05 eV on average (5% of the mean size, and at most 0.39 eV). Harder searches on other potentials found a form over 0.05 eV lower, in the bulk or at the boundary, in none of 40 random cases, and on the faces in 1 of 40.", "lab_check": "This sort missed its lab check, of segregation energies in metals. Differences between guests' enthalpies in one metal were off by 0.43 eV, or 139% of their measured size. The median of three of our higher-energy boundaries stood for a polycrystal. Ours is the lowest site's energy at 0 K, while a measurement is made hot, and averages over many sites.", "clean_boundary": {"method": "r²SCAN", "crystal": "fcc", "sigma": 9, "disorientation_deg": 38.94, "energy_J_m2": 0.876, "excess_volume_A": 0.25, "work_of_separation_J_m2": 2.66, "roomiest_hole_radius_A": 1.96, "roomiest_hole_radius_in_the_bulk_A": 1.79, "repeat_in_coincidence_cells": 1, "found_by": "A search of 1,177 trials on interatomic potentials, ranked by the learned PET-MAD, varied the grains' slide, the boundary's number of atoms and its repeat, at the crystal's composition. r²SCAN relaxed the lowest candidates, and this is the lowest of those that ended soundly, or the simplest that ties with it."}, "in_the_perfect_crystal": [{"form": "in place of Cu", "r²SCAN": {"site_without_the_guest": {"neighbours": "12 Cu at a mean 2.53 Å", "Voronoi_volume_A3": 11.4}, "guest_off_that_site_A": 0.41, "guest_to_neighbours_A": {"Cu": [2.27, 2.3, 2.31, 2.34, 2.56, 2.56, 2.62, 2.62, 2.81, 2.83, 2.84]}, "guest_Voronoi_volume_A3": 11.7, "largest_move_of_the_host_A": 0.05, "guest_Bader_charge_e": -0.75}}, {"form": "interstitial", "r²SCAN": {"nearest_site_of_the_clean_cell_A": 1.54, "guest_to_neighbours_A": {"Cu": [1.92, 1.92, 1.93, 1.93]}, "guest_Voronoi_volume_A3": 9.8, "largest_move_of_the_host_A": 0.38, "guest_Bader_charge_e": -0.76, "above_the_lowest_eV": 0.9}}], "at_the_boundary": [{"form": "in place of Cu, 0.4 Å from the plane (the roomiest site)", "such_places_per_nm2": 10.43, "r²SCAN": {"site_without_the_guest": {"neighbours": "10 Cu at a mean 2.50 Å", "Voronoi_volume_A3": 12.4}, "guest_off_that_site_A": 0.65, "guest_to_neighbours_A": {"Cu": [2.03, 2.18, 2.18]}, "guest_Voronoi_volume_A3": 12.5, "largest_move_of_the_host_A": 0.16, "guest_Bader_charge_e": -0.76, "segregation_energy_eV": -0.73}}, {"form": "in place of Cu, on the plane", "such_places_per_nm2": 10.43, "r²SCAN": {"site_without_the_guest": {"neighbours": "10 Cu at a mean 2.47 Å", "Voronoi_volume_A3": 11.7}, "guest_off_that_site_A": 0.79, "guest_to_neighbours_A": {"Cu": [2.17, 2.17, 2.18, 2.19, 2.49, 2.68]}, "guest_Voronoi_volume_A3": 11.8, "largest_move_of_the_host_A": 0.23, "guest_Bader_charge_e": -0.77, "segregation_energy_eV": -0.66}}, {"form": "interstitial, 0.5 Å from the plane", "such_places_per_nm2": 10.43, "r²SCAN": {"nearest_site_of_the_clean_cell_A": 1.84, "guest_to_neighbours_A": {"Cu": [2.06, 2.17, 2.2, 2.22, 2.28, 2.33, 2.41, 2.46]}, "guest_Voronoi_volume_A3": 9.9, "largest_move_of_the_host_A": 0.22, "guest_Bader_charge_e": -0.78, "segregation_energy_eV": -0.64}}, {"form": "interstitial, 0.7 Å from the plane", "such_places_per_nm2": 10.43, "r²SCAN": {"nearest_site_of_the_clean_cell_A": 1.73, "guest_to_neighbours_A": {"Cu": [2.0, 2.02, 2.08, 2.19, 2.2]}, "guest_Voronoi_volume_A3": 10.4, "largest_move_of_the_host_A": 0.28, "guest_Bader_charge_e": -0.77, "segregation_energy_eV": -0.59}}, {"form": "in place of Cu, 1.4 Å from the plane", "such_places_per_nm2": 10.43, "r²SCAN": {"site_without_the_guest": {"neighbours": "11 Cu at a mean 2.52 Å", "Voronoi_volume_A3": 12.0}, "guest_off_that_site_A": 0.85, "guest_to_neighbours_A": {"Cu": [2.18, 2.19, 2.25, 2.26, 2.7, 2.72]}, "guest_Voronoi_volume_A3": 12.5, "largest_move_of_the_host_A": 0.08, "guest_Bader_charge_e": -0.76, "segregation_energy_eV": -0.53}}, {"form": "near a site of Cu, whose atom it has pushed into a hole, 0.7 Å from the plane", "such_places_per_nm2": 10.43, "r²SCAN": {"site_without_the_guest": {"neighbours": "10 Cu at a mean 2.47 Å", "Voronoi_volume_A3": 11.7}, "guest_off_that_site_A": 0.87, "guest_to_neighbours_A": {"Cu": [2.03, 2.1, 2.1, 2.3]}, "guest_Voronoi_volume_A3": 11.6, "largest_move_of_the_host_but_for_the_pushed_atom_A": 0.39, "guest_Bader_charge_e": -0.77, "segregation_energy_eV": -0.35}}, {"form": "in place of Cu, 2.9 Å from the plane (the tightest site)", "such_places_per_nm2": 10.43, "r²SCAN": {"site_without_the_guest": {"neighbours": "12 Cu at a mean 2.52 Å", "Voronoi_volume_A3": 11.3}, "guest_off_that_site_A": 0.38, "guest_to_neighbours_A": {"Cu": [2.21, 2.26, 2.28, 2.56, 2.56, 2.57, 2.58, 2.67, 2.68, 2.73]}, "guest_Voronoi_volume_A3": 11.6, "largest_move_of_the_host_A": 0.07, "guest_Bader_charge_e": -0.76, "segregation_energy_eV": -0.03}}], "lowest_form": {"segregation_energy_eV": {"r²SCAN": -0.73, "PBEsol": -0.71, "RPBE": -0.62}, "agreement": "The methods agree on the sign. In r²SCAN, PBEsol and RPBE the boundary binds the guest. They span 0.11 eV, or 15% of the largest."}, "cohesion": {"method": "The cell is parted at the weakest cut that was found for the clean boundary (others may be as weak) by 13 Å of vacuum, with a dipole correction, and relaxed. The change in the work of separation is the guest's energy on the faces less that in its lowest form at the boundary (Rice and Wang's measure), so a positive one strengthens it and a negative one embrittles it. This is ideal brittle parting, with no plasticity, and it matters only as far as the guest gathers there. r²SCAN relaxed 4 of the potential's forms on the faces.", "lab_check": "This sort passed its lab check, of the sign of a guest's effect on cohesion in metals. Most of those measurements are loose, and the size of the change is unchecked.", "with_the_guest_in_its_lowest_form_on_or_just_under_either_face": {"form": "added, 1.5 Å beyond the outermost plane of a face", "r²SCAN": {"guest_to_neighbours_A": {"Cu": [1.93, 1.93]}, "largest_move_of_the_host_A": 0.13, "guest_Bader_charge_e": -0.71, "change_in_work_function_eV": 0.55, "segregation_energy_eV": -2.72}, "change_in_work_of_separation_eV_per_guest": {"r²SCAN": -1.99, "PBEsol": -2.11, "RPBE": -1.95}, "at_this_coverage": {"r²SCAN": {"J_m2": -0.42, "percent_of_the_clean_work": -15.6}}, "agreement": "The methods agree on the sign. In r²SCAN, PBEsol and RPBE it lowers the work of separation of the boundary. They span 0.16 eV, or 8% of the largest."}, "with_the_guest_left_where_that_cut_finds_it": {"form": "1.4 Å beyond the outermost plane of a face, with one Cu site left empty 2.7 Å away", "r²SCAN": {"site_without_the_guest": {"neighbours": "9 Cu at a mean 2.51 Å"}, "guest_off_that_site_A": 2.67, "guest_to_neighbours_A": {"Cu": [1.91, 1.91]}, "largest_move_of_the_host_A": 0.12, "guest_Bader_charge_e": -0.72, "change_in_work_function_eV": 0.44, "segregation_energy_eV": -2.18}, "change_in_work_of_separation_eV_per_guest": {"r²SCAN": -1.45, "PBEsol": -1.51, "RPBE": -1.52}, "at_this_coverage": {"r²SCAN": {"J_m2": -0.3, "percent_of_the_clean_work": -11.4}}, "agreement": "The methods agree on the sign. In r²SCAN, PBEsol and RPBE it lowers the work of this parting, which isn't the easiest. They span 0.07 eV, or 5% of the largest."}}, "structure": {"about": "The lowest form at the boundary, relaxed in r²SCAN, in Å, from the guest outwards. The boundary is normal to z.", "cell": [[5.057, 7.585, 0.0], [-5.057, 7.585, 0.0], [0.0, 0.0, 24.346]], "atoms": "F 0.00 0.00 0.00; Cu -0.01 -1.83 0.89; Cu -1.28 1.75 -0.11; Cu 1.27 1.76 -0.11; Cu -0.01 1.48 2.09; Cu 2.54 -0.27 -0.68; Cu -2.55 -0.28 -0.68; Cu 1.25 0.97 -2.45; Cu -1.27 0.97 -2.45; Cu 1.28 -2.49 -1.12; Cu -1.29 -2.49 -1.12; Cu 1.27 -0.62 2.68; Cu -1.30 -0.62 2.68; Cu -0.01 -1.16 -2.91; Cu 2.54 -1.94 0.98; Cu -2.56 -1.94 0.98; Cu 2.53 1.46 2.02; Cu -0.01 3.09 -1.78; Cu -2.55 1.46 2.02; Cu 2.50 -1.16 -2.96; Cu 1.26 3.57 1.44; Cu -1.28 3.57 1.44; Cu -2.53 -1.17 -2.96; Cu 3.78 1.77 -0.09; Cu -3.79 1.77 -0.09; Cu -0.02 -2.72 3.23; Cu 2.50 3.06 -1.78; Cu -2.52 3.07 -1.78; Cu 1.22 -3.94 1.40; Cu -1.25 -3.94 1.40; Cu -0.02 0.61 4.44; Cu 3.78 0.98 -2.44; Cu -3.80 0.98 -2.44; Cu 3.78 -0.61 2.64; Cu -3.81 -0.62 2.64; Cu -0.02 2.25 -4.19; Cu -0.01 -4.51 -1.77; Cu 1.26 2.72 3.83; Cu -1.29 2.72 3.83; Cu 1.24 0.12 -4.76; Cu -1.28 0.12 -4.76; Cu 2.52 -2.75 3.27; Cu 1.25 -3.25 -3.54; Cu -2.55 -2.75 3.27; Cu -1.28 -3.25 -3.55; Cu 2.52 0.62 4.43; Cu -2.55 0.62 4.43; Cu 2.52 2.26 -4.20; Cu -2.55 2.26 -4.20; Cu 1.24 -1.49 5.05; Cu 1.25 5.15 -1.12; Cu -1.29 -1.49 5.05; Cu -1.27 5.15 -1.12; Cu -0.02 -1.99 -5.33; Cu -0.01 5.63 0.98; Cu 1.25 4.34 -3.56; Cu -1.28 4.34 -3.56; Cu -0.02 4.83 3.28; Cu 3.77 0.12 -4.77; Cu -3.81 0.12 -4.77; Cu 2.51 -1.98 -5.35; Cu -2.55 -1.98 -5.35; Cu 1.24 -4.85 3.80; Cu -1.27 -4.85 3.80; Cu -0.01 -6.12 2.01; Cu 3.77 -1.48 5.04; Cu -3.81 -1.48 5.04; Cu 1.24 1.87 6.22; Cu -1.29 1.87 6.21; Cu -0.02 -3.60 5.60; Cu -0.02 1.41 -6.55; Cu -0.02 -5.33 -4.19; Cu -0.03 -0.23 6.83; Cu -0.02 3.98 5.63; Cu 1.24 3.52 -5.97; Cu -1.28 3.52 -5.97; Cu -0.01 6.43 -2.97; Cu 2.51 -3.60 5.62; Cu -2.55 -3.60 5.62; Cu 2.50 1.41 -6.55; Cu -2.55 1.42 -6.55; Cu 1.24 -0.71 -7.12; Cu -1.29 -0.71 -7.12; Cu 2.50 -0.23 6.83; Cu -2.55 -0.22 6.83; Cu 1.24 -4.06 -5.97; Cu -1.29 -4.06 -5.97; Cu -0.01 7.33 -0.64; Cu 3.77 1.87 6.20; Cu -0.02 5.60 -5.35; Cu 1.24 -2.33 7.41; Cu -1.29 -2.33 7.41; Cu 3.77 -0.71 -7.12; Cu -3.82 -0.71 -7.13; Cu -0.03 -2.80 -7.75; Cu -0.02 -6.96 4.42; Cu 1.24 -5.71 6.20; Cu -0.03 3.12 7.99; Cu 2.50 -2.80 -7.75; Cu -2.56 -2.80 -7.75; Cu 1.23 1.03 8.62; Cu -1.29 1.03 8.62; Cu 1.23 2.70 -8.35; Cu -1.29 2.70 -8.35; Cu -0.03 0.57 -8.88; Cu 2.50 3.12 7.98; Cu -2.56 3.12 7.98; Cu -0.02 -6.17 -6.55; Cu -0.03 4.79 -7.75; Cu -0.03 -4.46 7.98; Cu 1.24 5.25 7.41; Cu -1.29 5.25 7.41; Cu 2.50 0.57 -8.88; Cu -2.56 0.57 -8.88; Cu -0.03 -1.07 9.22; Cu 3.76 1.03 8.61; Cu -3.82 1.03 8.61; Cu 2.50 -1.07 9.22; Cu -2.56 -1.07 9.22; Cu 1.23 -1.54 -9.52; Cu -1.30 -1.54 -9.52; Cu 1.24 -4.88 -8.35; Cu -1.29 -4.89 -8.35; Cu -0.03 7.36 6.83; Cu 1.23 -3.20 9.75; Cu -1.30 -3.20 9.75; Cu 3.76 -1.54 -9.52; Cu -3.83 -1.54 -9.53; Cu -0.03 2.26 10.39; Cu 1.23 4.38 9.75; Cu -1.30 4.38 9.75; Cu -0.04 -3.59 -10.18; Cu 1.23 1.82 -10.69; Cu 2.49 2.26 10.39; Cu -1.30 1.82 -10.69; Cu -2.56 2.26 10.39; Cu -0.04 3.99 -10.18; Cu 2.49 -3.59 -10.18; Cu -2.57 -3.59 -10.18; Cu 1.23 0.20 11.05; Cu -1.30 0.20 11.05; Cu -0.04 -0.23 -11.19; Cu -0.03 6.52 9.22; Cu -0.03 -7.02 -8.88; Cu 2.49 -0.23 -11.19; Cu 3.76 1.82 -10.69; Cu -2.57 -0.23 -11.19; Cu -3.83 1.82 -10.69; Cu -0.03 -5.32 10.38; Cu 3.76 0.20 11.05; Cu -3.83 0.20 11.05; Cu -0.04 -1.97 11.56; Cu 2.49 -1.97 11.56; Cu -2.57 -1.97 11.56; Cu 1.23 3.57 12.06; Cu -1.30 3.57 12.06; Cu 1.23 -4.02 12.06; Cu -1.30 -4.02 12.06; Cu -0.04 5.61 11.56; Cu -0.04 7.36 -11.19"}, "run_times": ["relaxations with the learned potential PET-MAD, which propose the guest's sites, 3 runs (108 to 160 atoms): 140 to 541 s each on 16 vCPUs (AMD EPYC, Intel Xeon).", "r²SCAN relaxation, 5 runs (108 to 109 atoms): 110 to 409 s each on 8 vCPUs (AMD EPYC).", "r²SCAN single point, with a search for lower electronic states, in the DFT code, 6 runs (108 to 161 atoms): 37 to 95 s each on one H100.", "r²SCAN single point, with a search for lower electronic states, in the DFT code, 8 runs (109 to 161 atoms): 39 to 111 s each on one H200.", "PBEsol stresses of the perfect crystal, for its lattice, in the DFT code (1 atoms): 4 s on 16 vCPUs (AMD EPYC).", "PBEsol single point, with a search for lower electronic states, in the DFT code, 3 runs (108 to 160 atoms): 25 to 34 s each on one H100.", "RPBE stresses of the perfect crystal, for its lattice, in the DFT code (1 atoms): 5 s on 16 vCPUs (AMD EPYC).", "RPBE single point, with a search for lower electronic states, in the DFT code, 3 runs (108 to 160 atoms): 25 to 32 s each on one H100.", "r²SCAN relaxation, 8 runs (160 to 161 atoms): 12 to 19 s each on one H200.", "r²SCAN relaxation, 4 runs (160 to 161 atoms): 241 to 288 s each on 16 vCPUs (AMD EPYC).", "r²SCAN relaxation, 6 runs (160 to 161 atoms): 11 to 21 s each on one H100.", "PBEsol single point, with a search for lower electronic states, in the DFT code, 4 runs (160 to 161 atoms): 30 to 41 s each on one H200.", "RPBE single point, with a search for lower electronic states, in the DFT code, 4 runs (160 to 161 atoms): 33 to 44 s each on one H200."]}